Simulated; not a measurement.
{"material": "Pm-3m ScPd₃(111) on R-3m Al₄C₃(0001)", "family": "metals on semiconductors and insulators", "design": {"substrate": "Al4C3", "film": "ScPd3", "fit": 1}, "method": "One abrupt interface between two stoichiometric slabs in vacuum, at 0 K, with the film strained to the substrate. Indices are on the axes of each space group's standard setting. Each crystal was relaxed beforehand in r²SCAN+rVV10 in VASP. The learned potential PET-MAD ranked its faces and endings, and with D3 chose the arrangement, and but for magnetic metals and some other magnets set the film's thinning and inner displacements and each slab's far face, which DFT holds as they are. r²SCAN+rVV10 in our DFT code (PAW, 480 eV, dipole correction) relaxed up to 6 Å on each side of the interface, and the same atoms of each slab alone, for up to three pairs of endings. The values are those of the pair with the highest work of separation less the cost of its two cuts, which is the potential's less what the bare slabs gain in DFT. Band edges are those of the unstrained bulk crystals in HSE06, plus any spin–orbit shift from r²SCAN in VASP, lined up by the atoms' potentials in each slab's middle, and followed to the interface along any field there.", "check_against_measurements": {"summary": "The barriers were compared with published measurements on 249 pairs, whatever face was measured and with a pair's two barriers related by its measured gap, and were 0.45 eV off for electrons and 0.53 for holes (root mean square), with the largest misses on wide gaps. Their differences between two substrates under one metal beat predicting none, though for electrons only narrowly without the gaps of over 5 eV, but those between two metals on one substrate didn't: they were 0.44 eV off against 0.38, though 70% of those measured at 0.2 eV or more had the right sign. The works were compared with those of 62 pairs, mostly from liquid drops on ceramics or glass and then raised by 28% (the median by which the solid metals' calculated surface energies exceed their liquids' measured surface tensions), and were 0.76 J/m² too high on average, most of all on nitrides, SiC and diamond, and their differences were worse than predicting none (1.04 against 0.54 J/m²). The dipole is unchecked. Where two metals' barriers were calculated to differ by 0.65 eV or more, the measured difference was typically a third of that, so a ranking of metals is the calculation's, and may not hold in real contacts. The 25 electron barriers that were calculated at 0.6 eV or less, with 1.5 eV or more for holes, were 0.5 eV too low on average. About a fifth of the library was added after this comparison: most of its magnets, ordered alloys and semimetals, every crystal of over 24 atoms, and those with Pr, Nd or a noble gas. Eleven electron barriers with those metals, seven of them Cr's, were then 0.77 eV off, or 0.43 without Cr on BN, which was 2.2 eV too low. Three more were stopped unfinished.", "properties": {"electron barrier": {"bar": "missed, with an error in a change of substrate of 0.63 eV, against a bar of 0.40 and 1.31 for predicting no change", "least_change_taken_as_resolved": "0.65 eV"}, "hole barrier": {"bar": "missed, with an error in a change of substrate of 0.80 eV, against a bar of 0.40 and 1.71 for predicting no change", "least_change_taken_as_resolved": "0.8 eV"}}, "failed": {"a barrier's change between two metals on one substrate": "an error of 0.44 eV, against a bar of 0.40 and 0.38 for predicting no change", "work of separation": "an error in a change of 1.04 J/m², against a bar of 0.45 and 0.54 for predicting no change"}}, "known_limit": "Against measurements of liquid metals on crystals with a gap, this method's works of separation did worse than predicting no change. They are those of ideal, clean faces, and can be many times the measured ones, above all on diamond, SiC and nitrides. Our DFT code often warns that a k-mesh, which is shifted off Γ, lacks the crystal's symmetry. For 107 bulk crystals with that warning, the HSE06 gaps were within 0.1 eV of VASP's. Its effect on the slabs is untested.", "warnings": ["Nothing tests how far the two crystals would react in time, or whether this interface could be grown. Other faces, endings or oxygen contents can give very different values."], "substrate": {"formula": "Al4C3", "space_group": "R-3m", "lattice_lengths_A": [3.33, 3.33, 24.898], "face": "(0001)", "cells_in_the_ending": 1, "outer_planes_before_relaxing": "Al, C at 0.3 Å, Al at 2.2 Å", "on_the_relaxed_bare_face": "each element's outermost atom lies at a depth of 0.0 Å for Al and 0.2 Å for C", "hse06_gap_eV": 2.14, "r2scan_rvv10_gap_without_spin_orbit_coupling_eV": 1.67, "spin_orbit_coupling_included": false, "bare_ionisation_energy_eV": 4.65, "bare_electron_affinity_eV": 2.5}, "film": {"formula": "ScPd3", "space_group": "Pm-3m", "lattice_lengths_A": [3.966, 3.966, 3.966], "face": "(111)", "cells_in_the_ending": 1, "outer_planes_before_relaxing": "ScPd₃, ScPd₃ at 2.3 Å", "on_the_relaxed_bare_face": "each element's outermost atom lies at a depth of 0.0 Å for Pd and 0.1 Å for Sc", "note": "The lattice lengths are the unstrained crystal's, and the bare levels the strained film's.", "bare_work_function_eV": 4.46}, "fit": "1 cell of ScPd₃(111) on 3 of Al₄C₃(0001), with [1-10] along [10-10], in 28.8 Å² and 87 atoms; the film is strained by +2.9% and +2.9% in the plane and −1.9% along its normal", "values": {"electron_barrier_eV": 0.78, "hole_barrier_eV": 1.36, "work_of_separation_J_per_m2": 1.89, "shortest_distance_across_A": 2.41, "interface_dipole_eV": 1.18}, "standard_errors": {}, "definitions": {"electron_barrier_eV": "The substrate's conduction edge less the Fermi level.", "hole_barrier_eV": "The Fermi level less the substrate's valence edge.", "work_of_separation_J_per_m2": "The energy to part the interface into two relaxed slabs, with the film still strained.", "shortest_distance_across_A": "The shortest distance between an atom of the substrate and one of the film.", "interface_dipole_eV": "How far joining raises the film's levels against the substrate's, from where a common vacuum level puts them."}, "search": ["the learned potential PET-MAD, with D3's dispersion, relaxed 32 placings, and has a work of separation of 1.90 J/m² for this one", "Al₄C₃ ends, before relaxing and in one cell of its face, in Al, C at 0.3 Å, Al at 2.2 Å", "ScPd₃ ends, before relaxing and in one cell of its face, in ScPd₃, ScPd₃ at 2.3 Å"], "other_endings": [], "bonding": "shortest distance across 2.41 Å (Pd–Al, the film's atom first); contacts within 1.17 times their covalent radii and 0.7 Å of both atoms' shortest: Pd–Al 17.4 per nm² at 2.41–2.76 Å, Sc–C 3.5 per nm² at 2.50 Å, Sc–Al 6.9 per nm² at 2.88–2.91 Å", "structure": {"cell_A": [[0.0, 5.768, 0.0], [-4.996, -2.884, 0.0], [0.0, 0.0, 50.4]], "symbols": "Al C Al C Al C Al Al C Al C Al C Al Al C Al C Al C Al Al C Al C Al C Al Al C Al C Al C Al Al C Al C Al C Al Al C Al C Al C Al Al C Al C Al C Al Al C Al C Al C Al Sc Pd Pd Pd Sc Pd Pd Pd Sc Pd Pd Pd Sc Pd Pd Pd Sc Pd Pd Pd Sc Pd Pd Pd", "substrate_atoms": 63, "positions_from_the_learned_potential_A": [[-3.33, 1.92, 7.04], [-3.33, -0.01, 7.27], [-3.33, -0.0, 9.21], [-3.33, 1.92, 10.22], [-1.66, 0.96, 11.2], [-1.67, 0.96, 13.11], [-3.33, 1.92, 13.45], [-1.67, 0.96, 15.27], [-3.33, 1.92, 15.6], [-3.33, 1.92, 17.52], [-1.67, 0.96, 18.51], [-1.67, 2.88, 19.5], [-1.67, 2.88, 21.41], [-1.67, 0.96, 21.75], [-0.0, 0.0, 23.57], [-1.67, 0.96, 23.9], [-1.66, 0.97, 25.81], [-3.34, 0.0, 26.81], [-3.34, 1.93, 27.77], [-3.33, 1.94, 29.7], [-0.02, 5.73, 29.93], [-0.0, 1.92, 7.04], [-0.0, 5.76, 7.27], [-4.99, 2.88, 9.21], [-0.0, 1.92, 10.22], [-3.33, 3.84, 11.2], [-3.33, -1.92, 13.11], [-0.0, 1.92, 13.45], [-3.33, -1.92, 15.27], [-5.0, -0.96, 15.6], [-5.0, -0.96, 17.52], [-3.33, -1.92, 18.51], [-3.33, -0.0, 19.5], [-3.33, -0.0, 21.41], [-3.33, -1.92, 21.75], [-1.67, 2.88, 23.57], [-3.33, -1.92, 23.9], [-3.35, -1.92, 25.81], [-0.0, 0.01, 26.81], [-4.98, -0.96, 27.82], [-4.95, -0.98, 29.79], [-1.65, 2.88, 30.01], [-1.67, 4.8, 7.04], [-1.67, 2.88, 7.27], [-1.66, 2.88, 9.21], [-1.67, 4.8, 10.22], [-4.99, 0.96, 11.2], [-0.0, 3.85, 13.11], [-1.67, -0.96, 13.45], [-0.0, 3.85, 15.27], [-1.67, -0.96, 15.6], [-1.67, -0.96, 17.52], [-0.0, 3.85, 18.51], [-0.0, -0.0, 19.5], [-0.0, -0.0, 21.41], [-0.0, 3.85, 21.75], [-3.33, 0.0, 23.57], [-5.0, 0.96, 23.9], [-5.0, 0.95, 25.81], [-1.66, 2.88, 26.83], [-1.68, -0.96, 27.76], [-1.67, 4.79, 29.68], [-3.29, 0.04, 29.96], [-0.94, 4.46, 43.26], [-3.43, 2.98, 43.36], [-3.43, 0.15, 43.36], [-0.98, 1.57, 43.36], [-2.61, 1.57, 41.19], [-0.11, 3.01, 41.15], [-0.11, 0.13, 41.15], [-2.61, -1.32, 41.15], [-4.27, -1.32, 38.92], [-1.78, 0.12, 38.92], [-1.78, 3.01, 38.92], [-4.27, 1.57, 38.92], [-0.94, 4.45, 36.67], [-3.44, 3.01, 36.67], [-3.44, 0.12, 36.67], [-0.94, 1.57, 36.67], [-2.59, 1.45, 34.47], [-0.06, 3.05, 34.44], [-0.09, 0.11, 34.38], [-2.61, -1.3, 34.47], [-4.46, -1.27, 32.26], [-1.76, -0.15, 32.06], [-1.83, 2.91, 32.43], [-4.15, 1.55, 32.06]], "relaxed_positions_A": [[-3.33, 1.92, 7.04], [-3.33, -0.01, 7.27], [-3.33, -0.0, 9.21], [-3.33, 1.92, 10.22], [-1.66, 0.96, 11.2], [-1.67, 0.96, 13.11], [-3.33, 1.92, 13.45], [-1.67, 0.96, 15.27], [-3.33, 1.92, 15.6], [-3.33, 1.92, 17.52], [-1.67, 0.96, 18.51], [-1.67, 2.88, 19.5], [-1.67, 2.88, 21.41], [-1.67, 0.96, 21.75], [0.0, 0.0, 23.57], [-1.67, 0.96, 23.9], [-1.65, 0.97, 25.82], [-3.34, -0.01, 26.81], [-3.33, 1.92, 27.79], [-3.32, 1.92, 29.7], [-0.01, 5.7, 29.99], [-0.0, 1.92, 7.04], [-0.0, 5.76, 7.27], [-4.99, 2.88, 9.21], [0.0, 1.92, 10.22], [-3.33, 3.84, 11.2], [-3.33, -1.92, 13.11], [0.0, 1.92, 13.45], [-3.33, -1.92, 15.27], [-5.0, -0.96, 15.6], [-5.0, -0.96, 17.52], [-3.33, -1.92, 18.51], [-3.33, 0.0, 19.5], [-3.33, 0.0, 21.41], [-3.33, -1.92, 21.75], [-1.67, 2.88, 23.57], [-3.33, -1.92, 23.9], [-3.35, -1.92, 25.81], [0.0, 0.0, 26.81], [-4.98, -0.98, 27.85], [-4.93, -1.0, 29.83], [-1.64, 2.86, 30.07], [-1.67, 4.8, 7.04], [-1.67, 2.88, 7.27], [-1.66, 2.88, 9.21], [-1.67, 4.8, 10.22], [-4.99, 0.96, 11.2], [0.0, 3.85, 13.11], [-1.67, -0.96, 13.45], [0.0, 3.85, 15.27], [-1.67, -0.96, 15.6], [-1.67, -0.96, 17.52], [0.0, 3.85, 18.51], [0.0, 0.0, 19.5], [0.0, 0.0, 21.41], [0.0, 3.85, 21.75], [-3.33, 0.0, 23.57], [-5.0, 0.96, 23.9], [-4.99, 0.94, 25.82], [-1.66, 2.87, 26.82], [-1.67, -0.97, 27.78], [-1.66, 4.77, 29.68], [-3.27, 0.03, 30.0], [-0.95, 4.48, 43.3], [-3.44, 3.01, 43.41], [-3.44, 0.18, 43.41], [-0.99, 1.6, 43.41], [-2.62, 1.59, 41.24], [-0.12, 3.03, 41.19], [-0.12, 0.16, 41.19], [-2.62, -1.29, 41.19], [-4.28, -1.29, 38.96], [-1.78, 0.15, 38.96], [-1.78, 3.04, 38.96], [-4.28, 1.59, 38.96], [-0.95, 4.48, 36.72], [-3.45, 3.04, 36.72], [-3.45, 0.15, 36.72], [-0.95, 1.59, 36.72], [-2.59, 1.52, 34.54], [-0.05, 3.08, 34.47], [-0.09, 0.14, 34.4], [-2.65, -1.25, 34.5], [-4.49, -1.24, 32.28], [-1.77, -0.1, 32.11], [-1.83, 2.99, 32.47], [-4.14, 1.58, 32.11]], "largest_force_eV_per_A": 0.074}, "run_times": ["structure search with the learned potential PET-MAD and D3 (87 atoms): 136 s on 16 vCPUs (Intel Xeon).", "r²SCAN+rVV10 potentials and edges of a bulk crystal in our DFT code (7 atoms): 5 s on 16 vCPUs (AMD EPYC).", "HSE06 band edges of a bulk crystal in our DFT code (7 atoms): 17 s on 16 vCPUs (AMD EPYC).", "r²SCAN+rVV10 relaxation of a slab in our DFT code, 3 runs (24 to 87 atoms): 51 to 264 s each on 16 vCPUs (Intel Xeon).", "r²SCAN+rVV10 single point of a slab in our DFT code, 3 runs (24 to 87 atoms): 41 to 195 s each on 16 vCPUs (Intel Xeon)."]}